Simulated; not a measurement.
{"formula": "CuIrSiS4", "space_group": "Imma", "property": "orbital make-up of the electronic states", "method": {"name": "r²SCAN, with Löwdin's projections of the states", "program": "our DFT code", "known_error": "In our tests on 61 crystals, our DFT code and VASP agreed within 0.05 eV on a centre and 1 point on a share nine times in ten, but another choice of orbitals often changes a share by 10 to 60% of itself, and typically moves a centre by 0.1 eV, or by 0.3 for an early metal's d and 0.7 for a metal's p."}, "notes": ["Our DFT code projects the states on free atoms' orbitals, made orthogonal by Löwdin's method, and our own script averages over energy, so counts and shares are approximate.", "A shell's centre is the mean energy of the middle 80% of its filled states, over all its element's atoms, and its marks are the means around their 10% and 90% points. Its count includes its share of the bonds, so a formally empty shell has one too.", "Energies are from the valence-band top, and states are counted down to −12 eV, or −17 for Si 3p and S 3p. A shell may have gaps between its marks, so its centre is a mean and needn't be a level. Weight in a distant band can pull a mark far out, and the centre too.", "The shares of the highest filled and the lowest empty state are means over any states that are degenerate with them. Those within 0.3 eV can differ, since a flatter band nearby can outweigh that state.", "These states are calculated without spin–orbit coupling, which would split Ir 5d.", "The remaining notes are on the crystal's structure and ground state.", "r²SCAN puts Cu's and Ag's filled d levels too high, so such a compound's gap is typically 0.6 to 1.1 eV too narrow, and can close."], "caution": "Some of these results are doubtful; see the notes after them.", "values": {"filled_shells": {"Cu 3d": {"electrons_per_atom": 9.7, "centre_eV": -1.84, "lower_mark_eV": -3.7, "upper_mark_eV": -0.7}, "Si 3p": {"electrons_per_atom": 2.2, "centre_eV": null, "lower_mark_eV": null, "upper_mark_eV": -2.0}, "Ir 5d": {"electrons_per_atom": 7.6, "centre_eV": -2.88, "lower_mark_eV": -6.1, "upper_mark_eV": -0.8}, "S 3p": {"electrons_per_atom": 4.5, "centre_eV": -4.17, "lower_mark_eV": -7.1, "upper_mark_eV": -1.0}}, "shares_within_0.3_eV_of_the_valence_band_top_percent": {"S 3p": 45, "Cu 3d": 29, "Ir 5d": 20, "Si 3p": 1, "the rest": 5}, "shares_within_0.3_eV_of_the_conduction_band_bottom_percent": {"S 3p": 36, "Ir 5d": 17, "Cu 3d": 5, "Si 3p": 1, "the rest": 41}, "shares_of_the_highest_filled_state_percent": {"S 3p": 48, "Cu 3d": 30, "Ir 5d": 18, "Si 3p": 1, "the rest": 4}, "shares_of_the_lowest_empty_state_percent": {"S 3p": 37, "Ir 5d": 12, "Cu 3d": 5, "the rest": 46}}, "structure": {"cell": {"a": 6.84, "b": 7.052, "c": 9.648}, "sites": [["Cu", "4e", 0, 0.25, 0.6207], ["Si", "4c", 0.25, 0.25, 0.25], ["Ir", "4a", 0, 0, 0], ["S", "8h", 0, -0.02, 0.7559], ["S", "8i", 0.2284, 0.25, 0.0139]], "relaxed_in": "r²SCAN", "starting_structure": "a guess, made by putting other elements into a known structure and scaling its cell"}, "ground_state": {"method": "r²SCAN", "program": "our DFT code", "energy_above_hull_meV_per_atom": 0, "magnetic_order": "none"}, "notes_on_the_results": {"notes": ["Part of Si 3p lies far down, among the s bands, which pull its lower mark down to −14.4 eV, and can pull its centre too, which comes out at −7.56 eV, so neither is given as a value.", "The rest of the states lies in shells that aren't named, such as most elements' outer s, or in no orbital, as between the atoms. At the conduction-band bottom it is so large that the named shells are a poor description. Most metals' empty p shells aren't projected on, so their neighbours' counts and shares take in part of that weight."]}, "run_times": {"this_property": ["Our DFT code, r²SCAN single point with density of states (14 atoms, 5×5×5 k-mesh, 11×11×11 k-mesh for the density of states): 31 s on 16 vCPUs (AMD EPYC)."]}}